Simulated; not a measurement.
{"reaction": "WCl5 + Si2Cl6 → W(SiCl3)Cl4 + SiCl4", "what": "Silylation in the gas: Cl on W changes places with SiCl3 on the Si of Si2Cl6.", "about": "One reaction of two uncharged molecules in the gas. The first is a precursor for atomic layer or chemical vapour deposition, a fragment of one or the product of its earlier exchanges, and the other a co-reactant, etchant, by-product or radical that it may meet. Such reactions run where doses overlap, and are only analogues of those on a surface. The reaction was listed by rule, so the same pair may react faster in another way, and its molecules may never have been made. Each is taken as a monomer, though some, such as BH3 and many of Al's, dimerise. Formulas show which atoms are joined, and no multiple bonds.", "method": {"program": "PySCF 2.15.1, in Gaussian basis sets with density fitting. Elements beyond Kr have scalar-relativistic core potentials, and lighter ones no relativity.", "search": "The learned potential OrbMol-v2 searched each molecule's shapes, conformers and spins. It sought the path from random guesses with the bonds half made, and by drawing the free molecules together, and followed each saddle down on both sides. Isomers of one complex are taken to interconvert freely.", "structures": "The lowest few forms of each molecule and the lowest path's saddles were relaxed in ωB97X-D3(BJ), in def2-TZVP with def2-SVP on C and H. So were that path's intermediates, and the reactants' complex and the deepest one where the potential binds them by over 34 kJ/mol, in one whole spin. That functional also gave the harmonic vibrations (by finite differences), the dipoles, the Mayer bond orders and the Hirshfeld charges, whose free atoms are spherical, spin-restricted Hartree–Fock ones.", "energies": "Single points on those structures in def2-TZVPD, with no counterpoise correction. ωB97M-V is the main method, and each molecule has the spin that is lowest in it. Open shells are unrestricted, and so is a singlet saddle, pair's complex or molecule with a partly filled d shell, where ωB97X-D3(BJ) finds that lower. Those states were tested for stability only in that functional, from which the others start. The d⁰ molecules of Cr, Ru and Os were tested too, unless a doubt says otherwise, but are taken as open shells only where all four functionals prefer that by 8 kJ/mol or more, since exact exchange favours it. Other singlet molecules are restricted and untested. r²SCAN has no exact exchange, and usually puts barriers too low. Spin–orbit coupling is left out, but for the levels of free O, OH and halogen atoms, which are from separate first-order PBE0 runs in our DFT code.", "CCSD(T)": "On restricted Hartree–Fock orbitals with a frozen core, in def2-TZVPP, plus MP2's change on going to def2-QZVPP. It isn't extrapolated to a complete basis. Transition metals' outer s and p shells, and the d shells of Ga to Br and In to I, are correlated in these valence bases with no counterpoise correction, which overbinds their saddles and complexes (by up to 26 kJ/mol, or 39%, in a few tests in MP2).", "thermal_terms": "Ideal gases at 1 bar, of rigid rotors with unscaled harmonic vibrations, each in one conformer. The entropy of modes under about 100 cm⁻¹ is damped by Grimme's formula. All the methods share these terms.", "rates": "Transition-state theory from the free reactants over each saddle, with Eckart's tunnelling. That is in series with their meeting, as hard spheres 5 Å across, and with the products' parting, by detailed balance with such a meeting (or for a single product, with its falling apart at kT/h). They're forward rates, in the limit of high pressure, with any complex in a steady state. An error of 10 kJ/mol changes one eightfold at 300 °C. The shared entropies' error can be tenfold too, and isn't in the spread."}, "known_errors": ["Against measurements on small molecules, ωB97M-V missed three of our five marks. Its reaction enthalpies are off by 7 kJ/mol on average (8%) in 27 cases with no transition metal, which passed, and by 20 (24%) in 14 with one, which missed. Its 16 rates of abstraction are off threefold on average, which passed. Its 12 other rates are off twentyfold, and their changes between like cases by 106%, which missed. The worst are its only two of transition metals: Ti(NMe2)4 with NH3 is ten million times too slow, for no known reason, and Fe(CO)4 with H2, which changes spin, 20,000 times too fast. Its 20 activation energies are off by 7 kJ/mol (42%), which missed. In that order CCSD(T), which lacks that Ti case, is off by 6%, 16%, elevenfold, eightfold and 21%. Four more cases have no calculated rate. Nearly all the rates are of silanes and germanes, and none is of Mo, W, Ru, Rh or Ir, nor of an exchange between centres, a silylation, an addition to an oxo or a transfer of O.", "In 47 random cases with a rate, most of them small, a separate search from other random starts gave one over ten times higher in 1 (2%), by 300,000 times, and over ten times lower in 2.", "DFT refines only the potential's lowest saddle for a stage, unless that fails. "], "molecules": {"WCl5": {"spin": "doublet", "reacting_bonds": ["W–Cl 2.30 Å, order 1.10"], "charges_e": ["W +0.51"], "dipole_D": 0.77, "symmetry_number": 6}, "Si2Cl6": {"spin": "singlet", "reacting_bonds": ["Si–Si 2.31 Å, order 0.90"], "charges_e": ["Si +0.24"], "dipole_D": 0.0, "symmetry_number": 6}, "W(SiCl3)Cl4": {"spin": "doublet", "reacting_bonds": ["W–Si 2.49 Å, order 0.86"], "charges_e": ["W +0.36"], "dipole_D": 1.17, "symmetry_number": 1}, "SiCl4": {"spin": "singlet", "reacting_bonds": ["Si–Cl 2.02 Å, order 1.25"], "charges_e": ["Si +0.34"], "dipole_D": 0.01, "symmetry_number": 12}}, "reaction_enthalpy_at_298_K_kJ_mol": {"ωB97M-V": -22.7, "PW6B95-D3(BJ)": -18.2, "PBE0-D3(BJ)": -9.3, "r²SCAN-D4": -2.4, "CCSD(T)": -16.9, "range": "20.3 kJ/mol, 146% of their mean size", "signs": "agree"}, "of_which_zero_point_kJ_mol": 1.4, "reaction_entropy_at_298_K_J_mol_K": -6.3, "ωB97M-V_reaction_free_energy_at_1_bar_kJ_mol": {"100 °C": -21.0, "200 °C": -21.3, "300 °C": -21.8, "400 °C": -22.5}, "paths": [{"whole_spin": "doublet", "tries": 216, "path": "The lowest found. A lower one may exist.", "stages": [{"saddle_between": "the reactants' complex and the products' complex, by descents in DFT", "imaginary_mode_cm-1": "172i", "enthalpy_over_the_free_reactants_at_298_K_kJ_mol": {"ωB97M-V": 152.4, "PW6B95-D3(BJ)": 133.5, "PBE0-D3(BJ)": 147.2, "r²SCAN-D4": 155.0, "range": "21.5 kJ/mol, 15% of their mean size", "signs": "agree"}, "of_which_zero_point_kJ_mol": 1.8, "entropy_at_298_K_J_mol_K": -193.2, "parting": ["W–Cl 2.71 Å, order 0.36", "Si–Si 2.89 Å, order 0.34"], "forming": ["W–Si 3.15 Å, order 0.27", "Si–Cl 2.10 Å, order 0.98"], "other_bonds_between_the_two": ["W–Cl 2.54 Å, order 0.52"], "charge_on_the_first_reactants_atoms_e": 0.16, "spin_on_them": 0.82, "structure_Å": "W 0.00 0.00 0.00; Cl -0.81 -0.28 -2.07; Cl 1.78 -1.87 -0.83; Cl 1.81 1.21 -0.62; Cl -1.04 1.90 0.58; Cl 0.80 -0.64 1.98; Cl -2.86 -3.95 -0.27; Si -1.23 -2.88 0.40; Cl -1.04 -3.47 2.38; Cl -2.23 -0.94 0.76; Si 0.89 -3.69 -1.38; Cl 0.73 -5.17 -0.01; Cl -0.55 -3.56 -2.79; Cl 2.51 -4.35 -2.47"}]}], "rates": {"°C": [100, 200, 300, 400], "log10_rate_constant_cm3_per_molecule_and_s": {"ωB97M-V": [-37.9, -33.2, -30.1, -27.9], "PW6B95-D3(BJ)": [-35.2, -31.1, -28.4, -26.4], "PBE0-D3(BJ)": [-37.1, -32.6, -29.6, -27.5], "r²SCAN-D4": [-38.2, -33.5, -30.3, -28.1], "range": [3.0, 2.4, 1.9, 1.7]}, "ωB97M-V_log10_chance_per_collision": [-28.1, -23.5, -20.4, -18.3], "ωB97M-V_limited_at_300_°C_by": "a saddle", "ωB97M-V_tunnelling_factor_at_the_highest_saddle": [1.0, 1.0, 1.0, 1.0]}, "doubts": ["An open 5d shell has strong spin–orbit coupling, which is left out, and can move these energies by tens of kJ/mol.", "Some of these results are doubtful; see the notes after them."], "notes_on_the_results": {"doubts": ["DFT didn't confirm the potential's lowest saddle for a stage of the doublet path, so the one given is from its next, which was up to 39 kJ/mol higher.", "In the product an atom bridges the metal and a Si (Si–Cl 2.09 Å, order 1.01), which its formula doesn't show."]}, "run_times": ["search over shapes, conformers and spins, with the learned potential OrbMol-v2, 4 runs (5 to 9 atoms): 10 to 28 s each on 4 vCPUs (AMD EPYC, Intel Xeon).", "ωB97X-D3(BJ) relaxations and vibrations, and single points in four functionals, in PySCF, 2 runs (6 to 9 atoms): 1,793 to 2,886 s each on 16 vCPUs (AMD EPYC).", "ωB97X-D3(BJ) relaxations and vibrations, and single points in four functionals, in PySCF, 2 runs (5 to 8 atoms): 105 to 576 s each on 8 vCPUs (AMD EPYC).", "search for a reaction's path, with the learned potential OrbMol-v2, 2 runs (14 atoms): 236 to 620 s each on 16 vCPUs (AMD EPYC, Intel Xeon).", "a saddle search in PySCF, with no result as it passed its time limit: 60,004 s on 32 vCPUs (Intel Xeon).", "ωB97X-D3(BJ) saddle search and vibrations, and single points in four functionals, in PySCF (14 atoms): 45,841 s on 60 vCPUs (Intel Xeon).", "a repeat in ωB97X-V in PySCF, with no result as it passed its time limit: 60,004 s on 32 vCPUs (AMD EPYC).", "a repeat in ωB97X-V in PySCF, with no result as it passed its time limit: 60,004 s on 60 vCPUs (Intel Xeon).", "CCSD(T) in a triple-zeta basis, and MP2 in that and a quadruple-zeta one, in PySCF, 2 runs (6 to 8 atoms): 1,452 to 5,439 s each on 16 vCPUs (AMD EPYC).", "CCSD(T) in PySCF, with no result as it passed its time limit: 24,004 s on 32 vCPUs (AMD EPYC).", "CCSD(T) in a triple-zeta basis, and MP2 in that and a quadruple-zeta one, in PySCF (9 atoms): 23,675 s on 60 vCPUs (AMD EPYC).", "CCSD(T) in a triple-zeta basis, and MP2 in that and a quadruple-zeta one, in PySCF (5 atoms): 164 s on 8 vCPUs (AMD EPYC)."]}